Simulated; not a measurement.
{"title": "Diffusion of Ca through NbO-type WN, as an interstitial", "series": ["Ca in conducting nitrides, between the sites", "Guests in NbO-type WN, between the sites"], "method": "Plane-wave PAW DFT in our DFT code, in a neutral periodic cell of the ideal crystal, of fixed size, at 0 K, with no zero-point energy or spin–orbit coupling. The learned potentials PET-MAD-S 1.6 and PET-OMat-S 1.0 proposed starting structures, and give none of the values. r²SCAN relaxed them with quicker settings: a 2×2×2 k-mesh, a smearing of 0.2 eV, coarser grids, larger cores for a host's late metals, and plane waves that fade out around 390 eV. r²SCAN's energies are single points at those structures, on a 6×6×6 mesh (interpolated from a coarser one) with that cutoff at 510 eV and a search for lower electronic and magnetic states, and are extrapolated from a smearing of 0.1 eV to none. PBEsol, RPBE and optB86b-vdW gave single points on the coarse mesh, with spin only where r²SCAN has moments and with those structures stretched to each one's own lattice, and take r²SCAN's correction for the mesh.", "search": "As the barrier was high, each potential led a search of its own. In the one that is kept, the potential found 34 forms and tried 91 paths between them. Over both, r²SCAN made 40 relaxations, screened the saddles that could matter by single points, and made 8 climbing-image elastic bands, from bent starts. No saddle's vibrations were calculated. The search lets the guest push out a host atom that stays near, but adds no other defect to the ideal crystal. This is diffusion through the perfect lattice, while in a real film grain boundaries are often much faster.", "definitions": "The migration barrier is the highest saddle of the lowest path found on which the guest can travel without end, over the defect's lowest form. The highest saddle over the guest's own element is the solution energy plus the barrier. The guest comes from face-centred cubic Ca. A relaxation volume is by how much the defect would swell a free crystal, and directions are on the conventional cell's three axes.", "known_errors": "Interstitials' barriers in compounds haven't been checked against measurements. In tests, a final mesh 1.6 times as dense moved 9 barriers by 0.01 eV on average (0.4% of their size, and 0.03 eV at most), and 21 vacancies' formation energies by 0.03 eV on average (1.4% of their size, and 0.13 eV at most). Cells of twice the size moved 14 barriers by 0.09 eV on average (3.0% of their size, and 0.39 eV at most), and 12 vacancies' formation energies by 0.07 eV on average (2.3% of their size, and 0.29 eV at most). VASP in our DFT code's place moved 7 barriers by 0.01 eV on average (0.3% of their size, and 0.02 eV at most), and 4 vacancies' formation energies by 0.01 eV on average (0.3% of their size, and 0.02 eV at most). The search can miss a lower path or form. Of 53 routes that a test searched again, twice as hard and with other potentials, 4 ended with a saddle or a resting form over 0.1 eV lower, and 2 with one that much higher, by up to 23% of the barrier. ", "host": {"name": "NbO-type WN", "structure": "NbO type, which is rock salt with ordered vacancies on a quarter of both sites", "space_group": "Pm-3m (221)", "r²SCAN lattice constants, Å": [4.101, 4.101, 4.101], "r²SCAN bulk modulus, GPa": 371, "supercell": "96 sites, at least 11.6 Å from their images", "formation energy, eV per atom": {"r²SCAN": -0.48, "PBEsol": -0.55, "RPBE": -0.24, "optB86b-vdW": -0.54}, "r²SCAN mean Bader charges, e": {"W": 1.51, "N": -1.51}, "r²SCAN chemical potentials, in eV from the pure elements'": {"W-rich": {"W": 0.0, "N": -0.96}, "N-rich": {"W": -0.96, "N": 0.0}}}, "values": {"migration barrier, eV": {"r²SCAN": 6.62, "PBEsol": 6.8, "RPBE": 6.36, "optB86b-vdW": 6.56}, "solution energy, eV": {"r²SCAN": 0.9, "PBEsol": 0.36, "RPBE": 1.15, "optB86b-vdW": 0.3}, "highest saddle over the guest's own element, eV": {"r²SCAN": 7.52, "PBEsol": 7.15, "RPBE": 7.5, "optB86b-vdW": 6.87}, "directions": "That barrier is for travel in all three dimensions.", "agreement": "r²SCAN, PBEsol, RPBE and optB86b-vdW put the migration barrier from 6.36 to 6.80 eV, a spread of 7% of r²SCAN's value."}, "rates": {"about": "Each is log₁₀ of a rate in s⁻¹, as ν exp(−E/kT) with that functional's energy. ν is 3.8 THz, the frequency in a sine-shaped well of the limiting hop's r²SCAN height, length and mass. That leaves out the entropy and the number of equivalent hops, which can add two or more decades, and an error of 0.1 eV is 0.75 decades at 400 °C.", "one interstitial's passages over the highest saddle": {"100 °C": {"r²SCAN": -76.8, "PBEsol": -79.2, "RPBE": -73.3, "optB86b-vdW": -76.1}, "400 °C": {"r²SCAN": -37.0, "PBEsol": -38.3, "RPBE": -35.0, "optB86b-vdW": -36.6}, "800 °C": {"r²SCAN": -18.5, "PBEsol": -19.3, "RPBE": -17.3, "optB86b-vdW": -18.3}}}, "the lowest form, in r²SCAN": {"form": "The guest lies off the sites, 2.05 Å from the nearest.", "guest's nearest atoms' distances, Å": {"N": [2.17, 2.17, 2.17, 2.17, 2.17, 2.17]}, "guest's Bader charge, e": 1.24, "guest's Bader volume, Å³": 8.4, "guest's moment, μB": 0.0, "relaxation volume, Å³": 10.8, "atoms around the guest (x y z from it, Å)": "N 2.17 0.00 0.00; N 0.00 -2.17 0.00; N 0.00 2.17 0.00; N -2.17 0.00 0.00; N 0.00 0.00 2.17; N 0.00 0.00 -2.17; W 0.00 2.10 2.10; W 2.10 0.00 -2.10; W -2.10 0.00 -2.10; W 0.00 -2.10 -2.10; W 0.00 -2.10 2.10; W -2.10 0.00 2.10; W 2.11 0.00 2.10; W 0.00 2.11 -2.10; W -2.11 -2.11 0.00; W -2.11 2.11 0.00; W 2.11 2.11 0.00; W 2.11 -2.11 0.00"}, "the highest saddle, in r²SCAN": {"on a hop in which": "an atom of W moves 2.67 Å", "guest's nearest atoms' distances, Å": {"N": [2.16, 2.19, 2.19, 2.19, 2.22]}, "guest's Bader charge, e": 1.2, "guest's Bader volume, Å³": 8.8, "guest's moment, μB": 0.01, "relaxation volume, Å³": 17.3, "atoms around the guest (x y z from it, Å)": "N 2.15 0.01 0.18; N -0.02 -2.18 0.13; N -2.19 0.00 0.12; N -0.01 2.19 0.14; N -0.01 0.00 2.22; W 1.05 0.10 -2.62; W 2.09 -2.02 0.08; W -2.14 0.01 -1.99; W 2.11 2.01 0.27; W -0.07 -2.24 -1.94; W -0.25 2.27 -1.89; W -2.10 -2.11 0.08; W -2.11 2.12 0.08; W -0.03 -2.06 2.21; W -0.01 2.07 2.21; W -2.13 -0.01 2.19; W 2.13 0.02 2.23; N 1.98 1.85 -1.91"}, "path": {"about": "Energies here are r²SCAN's with the quicker settings, over form A, which is the lowest with the final ones. These hops can be repeated without end, and each round advances the guest by 5.8 Å along [1 1 0] on average.", "forms": {"A": {"energy, eV": 0.0, "form": "The guest lies off the sites, 2.05 Å from the nearest."}, "B": {"energy, eV": 2.76, "form": "The guest lies off the sites, 1.9 Å from the nearest. Empty or shared site: N (1.9 Å from the guest). An atom of N (3.5 Å from the guest) lies off the sites, 2.2 Å from an atom of W."}, "C": {"energy, eV": 3.37, "form": "The guest lies off the sites, 1.77 Å from the nearest. Empty or shared sites: N (1.8 Å from the guest), W (2.6 Å from the guest). An atom of N (3.4 Å from the guest) lies off the sites, 2.08 Å from an atom of W. An atom of W (3.4 Å from the guest) lies off the sites, 2.09 Å from an atom of N."}, "D": {"energy, eV": 2.22, "form": "The guest is on a site of W, 0.12 Å from its centre. Empty or shared site: N (2.0 Å from the guest). An atom of N (2.2 Å from the guest) lies off the sites, 2.08 Å from an atom of W. An atom of W (2.8 Å from the guest) lies off the sites, 2.08 Å from an atom of N."}, "E": {"energy, eV": 2.06, "form": "The guest is on a site of W, 0.01 Å from its centre. An atom of W (3.2 Å from the guest) lies off the sites, 2.12 Å from an atom of N."}}, "hops": [{"from": "A", "to": "B", "in which": "an atom of N moves 2.91 Å", "top, eV": 4.27}, {"from": "B", "to": "C", "in which": "an atom of W moves 2.67 Å", "top, eV": 6.65}, {"from": "C", "to": "D", "in which": "the guest moves 2.56 Å", "top, eV": 4.72}, {"from": "D", "to": "E", "in which": "an atom of N moves 3.09 Å", "top, eV": 6.09}, {"from": "E", "to": "D", "in which": "an atom of N moves 3.09 Å", "top, eV": 6.09}, {"from": "D", "to": "C", "in which": "the guest moves 2.56 Å", "top, eV": 4.72}, {"from": "C", "to": "B", "in which": "an atom of W moves 2.67 Å", "top, eV": 6.65}, {"from": "B", "to": "A", "in which": "an atom of N moves 2.91 Å", "top, eV": 4.27}]}, "run_times": ["r²SCAN relaxation of the perfect supercell, in our DFT code (96 atoms): 46 s on 16 vCPUs (AMD EPYC).", "r²SCAN single points at the full cutoff, on the fine mesh with a search for lower electronic states, and on the coarse mesh, in our DFT code (96 atoms): 579 s on 16 vCPUs (AMD EPYC).", "single points in PBEsol, RPBE, optB86b-vdW, in our DFT code (96 atoms): 85 s on 8 vCPUs (AMD EPYC).", "relaxations of a reference crystal or molecule in each functional, in our DFT code, 8 runs (1 to 6 atoms): 7 to 14 s each on 8 vCPUs (AMD EPYC).", "a search for forms and paths with the learned potential PET-OMat-S 1.0, which only proposes structures, 2 runs (97 atoms): 1,337 to 1,668 s each on 8 vCPUs (AMD EPYC, Intel Xeon).", "a stretch of the search for the lowest path, which is many r²SCAN relaxations and elastic bands, in our DFT code, 2 runs (97 atoms): 122 to 192 s each on one H100.", "a search for forms and paths with the learned potential PET-MAD-S 1.6, which only proposes structures (97 atoms): 1,909 s on 8 vCPUs (Intel Xeon).", "r²SCAN single points at the full cutoff, on the fine mesh with a search for lower electronic states, and on the coarse mesh, in our DFT code, 2 runs (97 atoms): 38 to 53 s each on one H100.", "single points in PBEsol, RPBE, optB86b-vdW, in our DFT code (97 atoms): 31 s on one H100."]}